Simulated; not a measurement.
{"formula": "ZnP2N4", "space_group": "R-3", "property": "lattice thermal conductivity", "of": {"temperature_K": 600}, "method": {"name": "the phonons' Boltzmann equation with three-phonon, four-phonon and isotope scattering, and wave-like tunnelling between branches, on forces from r²SCAN", "program": "The DFT code, phono3py 4.13 and FourPhonon 1.3, with our own scripts for the force constants", "known_error": "Our test against measurement left out runs that failed such a check."}, "notes": ["The crystal is taken as perfectly ordered, and any mixing of its elements on one kind of site, as in a solid solution, would usually lower the conductivity, and greatly if their masses differ widely.", "An element's sites are numbered in the order in which the structure lists them.", "Wavevectors q are in the reciprocal axes of the conventional cell. After ≡ comes the shortest equivalent one.", "The remaining notes are on the crystal's structure and ground state.", "The gap in r²SCAN is typically 20 to 30% too narrow, by our tests."], "caution": "Some of these results are doubtful; see the notes after them.", "structure": {"cell": {"a": 13.271, "c": 8.724}, "sites": [["Zn", "18f", 0.0179, 0.2123, 0.2548], ["P", "18f", 0.004, 0.2024, 0.9173], ["P", "18f", 0.0223, 0.2147, 0.584], ["N", "18f", 0.0031, 0.6509, 0.7524], ["N", "18f", 0.0613, 0.194, 0.7537], ["N", "18f", 0.0886, 0.2122, 0.0568], ["N", "18f", 0.1069, 0.2172, 0.4462]], "relaxed_in": "r²SCAN", "starting_structure": "a guess, made by putting other elements into another crystal's structure, and relaxing or resizing it with learned potentials"}, "values": {"conductivity_W_per_m_K": null}, "ground_state": {"method": "r²SCAN", "program": "dft", "energy_above_hull_meV_per_atom": 0, "magnetic_order": "none"}, "notes_on_the_results": {"notes": ["The conductivity isn't settled, since the mesh of phonons is too coarse for it.", "The solution itself came to 10.8 W/(m K), as a mean over directions. That and the figures below may be far off, and count as no values. The force constants were fitted to the forces in 48 randomly displaced supercells, with Born charges found by perturbation theory with r²SCAN.", "By direction, the solution came to 9.10 W/(m K) in the plane of a and b, and 14.1 along c.", "The heat capacity is 3.26 MJ/(m³ K). In displacements as large as classical thermal motion's, the cubic forces are 16% of the harmonic ones. The strongest bonds set that figure, which says little of a loosely held atom. Over all the modes, most of which carry little heat, the phonons' widths are on average 1.4% of their frequencies. Four-phonon collisions make 6% of the scattering of those that carry the heat.", "Half of the heat is carried by phonons below 80 cm⁻¹, and nine tenths below 168, in a spectrum that reaches 1222. Half is carried by free paths of over 100 nm, in modes that hold 0.30% of the heat capacity. Half is carried by phonons that are faster than 4.7 km/s, and half by those that live longer than 18 ps. These medians follow whichever modes still carry the heat, so more scattering can raise them.", "By frequency, in steps of 50 cm⁻¹ from zero, the shares of the heat are 27, 46, 16, 3, 2, 1, 1 and 1%, with 4% above 400. By branch, counted from the lowest at each wavevector, the first 6 carry 32, 36, 19, 1, 0 and 1%, and the other 120 together 12%.", "These are the 8 modes with the largest shares of the heat on this mesh of 135 wavevectors, each with its number of equivalent wavevectors, its frequency, speed and lifetime, and their joint share: branch 1 at q = (1/3, 0, 0), ×6, 45 cm⁻¹, 4.5 km/s, 62 ps, 10.4%; branch 2 at q = (1/3, 0, 0), ×6, 47 cm⁻¹, 4.8 km/s, 40 ps, 7.4%; branch 3 at q = (1/3, 0, 0), ×6, 87 cm⁻¹, 7.8 km/s, 13 ps, 6.4%; branch 3 at q = (0, 0, 1/5), ×2, 82 cm⁻¹, 10 km/s, 22 ps, 5.0%; branch 1 at q = (0, 0, 1/5), ×2, 35 cm⁻¹, 4.7 km/s, 92 ps, 4.4%; branch 2 at q = (0, 0, 1/5), ×2, 35 cm⁻¹, 4.7 km/s, 92 ps, 4.4%; branch 2 at q = (1/3, 0, 1/5), ×6, 72 cm⁻¹, 5.3 km/s, 23 ps, 4.2%; branch 2 at q = (0, 1/3, 1/5), ×6, 72 cm⁻¹, 5.3 km/s, 22 ps, 4.2%. The modes nearest Γ also stand for the longer waves that the mesh misses, so their shares, and those of the lowest frequencies, depend on the mesh.", "It would be 6% higher without four-phonon scattering, 1% higher with one isotope of each element, and the same by relaxation times, which treat every collision as resisting the flow. Tunnelling between modes gives 8% of it, or 0.90 W/(m K), which is left out of the shares of the heat above. Our own correction for the longest sound waves, which phono3py's mesh samples poorly, gives 21% of the conductivity. In grains of 100 nm, whose walls scatter every phonon, it is 5.69 W/(m K), or 53% as much. That includes 0.90 W/(m K) of tunnelling, which was calculated again with the walls' scattering added to the modes' widths. Of the heat in those grains, tunnelling aside, half is carried below 98 cm⁻¹ and nine tenths below 361, and the lowest three branches carry 74%. With tunnelling, the conductivity within such a grain is 4.71 W/(m K) along a, 4.71 along b and 7.64 along c. Tunnelling isn't calculated again for the mean values without four-phonon scattering and with one isotope of each element, but is held at 0.90 W/(m K).", "By the fitted force constants, the lowest optical mode at Γ is 124 cm⁻¹, moving the atoms mostly perpendicular to c, with 74% of its kinetic energy on Zn, 14% on P and 13% on N; and the lowest mode of the waves that double the cell, at q = (0, 1/2, 1) ≡ (1/2, 1/2, 0), is 78 cm⁻¹, moving the atoms mostly perpendicular to c, with 43% of its kinetic energy on Zn, 30% on N and 27% on P (14% on P2 and 14% on P1). A mode can be low because its atoms are heavy, so these shares needn't show which atom is held most loosely.", "A separate calculation of its harmonic spectrum, by frozen waves, found no imaginary mode at its own wavevectors."]}, "run_times": {"this_property": ["Drawing of randomly displaced supercells: 5 s on 4 vCPUs (AMD EPYC).", "r²SCAN single point, 52 runs: from 6 s (126 atoms, 4 k-points) to 98 s (210 atoms, 2×2×2 k-mesh) on 16 vCPUs, summing to 19 min.", "r²SCAN DFPT permittivity and Born charges with their ground state (42 atoms, 3×3×3 k-mesh, further k-points of its own for the field's response): 24 s on 16 vCPUs (Intel Xeon).", "phono3py and FourPhonon, phonon Boltzmann transport with three-phonon scattering and randomly sampled four-phonon processes, after a fit of force constants to given forces (42 atoms, 135 three-phonon q-points): 12 min on 16 vCPUs (AMD EPYC).", "Together these used 8.3 vCPU-hours."]}}